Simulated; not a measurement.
{"formula": "In4P6N12S", "space_group": "Cm", "property": "infrared spectrum", "method": {"name": "r²SCAN, from the harmonic vibrations at Γ and the Born charges", "program": "dft", "known_error": "In our tests of r²SCAN on 200 measured infrared and Raman lines of 41 crystals, half of the frequencies were within 1.6% and nine in ten within 7%, soft ones worst, but no intensity was compared with a measurement."}, "notes": ["By symmetry, the optical modes are 35A′ + 31A″, seen in both Raman and infrared spectra.", "Only a few kinds of bond are examined in naming a mode's motion, so it may also stretch others.", "The lines are at their harmonic, transverse frequencies. Stability away from Γ wasn't calculated. Intensities are areas, averaged over directions and for a mole of the formula as it's written. A relative one has the largest as 100. Brackets give the direction of the field that is absorbed. Only the main shares of the kinetic energy are given."], "values": {"infrared_active_lines": 66, "strongest_line_cm-1": 985, "its_intensity_km_per_mol": 4029, "total_intensity_km_per_mol": 33645, "highest_polar_longitudinal_frequency_cm-1": 1265, "lines": [{"frequency_cm-1": 60, "symmetry": "A′ (⊥ b)", "relative_intensity": 0, "raman_active": true, "kinetic_energy": "In 90%"}, {"frequency_cm-1": 75, "symmetry": "A″ (∥ b)", "relative_intensity": 0, "raman_active": true, "kinetic_energy": "In 97%"}, {"frequency_cm-1": 78, "symmetry": "A′ (⊥ b)", "relative_intensity": 1, "raman_active": true, "kinetic_energy": "In 91%"}, {"frequency_cm-1": 80, "symmetry": "A″ (∥ b)", "relative_intensity": 0, "raman_active": true, "kinetic_energy": "In 94%"}, {"frequency_cm-1": 94, "symmetry": "A′ (⊥ b)", "relative_intensity": 1, "raman_active": true, "kinetic_energy": "In 91%"}, {"frequency_cm-1": 95, "symmetry": "A′ (⊥ b)", "relative_intensity": 2, "raman_active": true, "kinetic_energy": "In 72%, S 18%"}, {"frequency_cm-1": 100, "symmetry": "A″ (∥ b)", "relative_intensity": 0, "raman_active": true, "kinetic_energy": "In 89%"}, {"frequency_cm-1": 109, "symmetry": "A″ (∥ b)", "relative_intensity": 2, "raman_active": true, "kinetic_energy": "In 77%"}, {"frequency_cm-1": 116, "symmetry": "A′ (⊥ b)", "relative_intensity": 1, "raman_active": true, "kinetic_energy": "In 95%"}, {"frequency_cm-1": 142, "symmetry": "A′ (⊥ b)", "relative_intensity": 10, "raman_active": true, "kinetic_energy": "In 38%, N 35%, P 24%"}, {"frequency_cm-1": 153, "symmetry": "A″ (∥ b)", "relative_intensity": 6, "raman_active": true, "kinetic_energy": "In 42%, N 28%, P 26%"}, {"frequency_cm-1": 153, "symmetry": "A′ (⊥ b)", "relative_intensity": 12, "raman_active": true, "kinetic_energy": "In 39%, N 29%, P 16%"}, {"frequency_cm-1": 204, "symmetry": "A′ (⊥ b)", "relative_intensity": 0, "raman_active": true, "kinetic_energy": "N 40%, S 35%, P 16%"}, {"frequency_cm-1": 214, "symmetry": "A′ (⊥ b)", "relative_intensity": 0, "raman_active": true, "kinetic_energy": "N 73%"}, {"frequency_cm-1": 218, "symmetry": "A″ (∥ b)", "relative_intensity": 0, "raman_active": true, "kinetic_energy": "N 69%, P 22%"}, {"frequency_cm-1": 230, "symmetry": "A′ (⊥ b)", "relative_intensity": 2, "raman_active": true, "kinetic_energy": "N 41%, S 34%, P 18%"}, {"frequency_cm-1": 247, "symmetry": "A″ (∥ b)", "relative_intensity": 0, "raman_active": true, "kinetic_energy": "N 60%, P 34%"}, {"frequency_cm-1": 257, "symmetry": "A′ (⊥ b)", "relative_intensity": 0, "raman_active": true, "kinetic_energy": "N 42%, P 29%, S 23%"}, {"frequency_cm-1": 270, "symmetry": "A″ (∥ b)", "relative_intensity": 0, "raman_active": true, "kinetic_energy": "N 56%, P 34%"}, {"frequency_cm-1": 286, "symmetry": "A′ (⊥ b)", "relative_intensity": 2, "raman_active": true, "kinetic_energy": "S 43%, In 34%, N 19%"}, {"frequency_cm-1": 293, "symmetry": "A″ (∥ b)", "relative_intensity": 0, "raman_active": true, "kinetic_energy": "P 75%, N 24%"}, {"frequency_cm-1": 338, "symmetry": "A′ (⊥ b)", "relative_intensity": 0, "raman_active": true, "kinetic_energy": "N 81%, P 18%"}, {"frequency_cm-1": 352, "symmetry": "A″ (∥ b)", "relative_intensity": 0, "raman_active": true, "kinetic_energy": "N 75%, P 22%"}, {"frequency_cm-1": 355, "symmetry": "A″ (∥ b)", "relative_intensity": 0, "raman_active": true, "kinetic_energy": "N 74%, P 23%"}, {"frequency_cm-1": 369, "symmetry": "A″ (∥ b)", "relative_intensity": 4, "raman_active": true, "kinetic_energy": "N 41%, S 41%"}, {"frequency_cm-1": 379, "symmetry": "A′ (⊥ b)", "relative_intensity": 0, "raman_active": true, "kinetic_energy": "N 92%"}, {"frequency_cm-1": 384, "symmetry": "A′ (⊥ b)", "relative_intensity": 0, "raman_active": true, "kinetic_energy": "N 91%"}, {"frequency_cm-1": 393, "symmetry": "A″ (∥ b)", "relative_intensity": 0, "raman_active": true, "kinetic_energy": "N 68%, P 21%"}, {"frequency_cm-1": 402, "symmetry": "A′ (⊥ b)", "relative_intensity": 0, "raman_active": true, "kinetic_energy": "N 86%"}, {"frequency_cm-1": 422, "symmetry": "A′ (⊥ b)", "relative_intensity": 4, "raman_active": true, "kinetic_energy": "N 89%"}, {"frequency_cm-1": 430, "symmetry": "A″ (∥ b)", "relative_intensity": 0, "raman_active": true, "kinetic_energy": "N 49%, S 29%, P 17%"}, {"frequency_cm-1": 475, "symmetry": "A′ (⊥ b)", "relative_intensity": 24, "raman_active": true, "kinetic_energy": "N 71%, P 28%"}, {"frequency_cm-1": 483, "symmetry": "A′ (⊥ b)", "relative_intensity": 14, "raman_active": true, "kinetic_energy": "P 50%, N 49%"}, {"frequency_cm-1": 487, "symmetry": "A″ (∥ b)", "relative_intensity": 5, "raman_active": true, "kinetic_energy": "P 55%, N 44%"}, {"frequency_cm-1": 499, "symmetry": "A″ (∥ b)", "relative_intensity": 28, "raman_active": true, "kinetic_energy": "N 52%, P 45%"}, {"frequency_cm-1": 508, "symmetry": "A′ (⊥ b)", "relative_intensity": 20, "raman_active": true, "kinetic_energy": "N 71%, P 28%"}, {"frequency_cm-1": 517, "symmetry": "A″ (∥ b)", "relative_intensity": 22, "raman_active": true, "kinetic_energy": "P 55%, N 43%"}, {"frequency_cm-1": 533, "symmetry": "A′ (⊥ b)", "relative_intensity": 42, "raman_active": true, "kinetic_energy": "N 66%, P 33%"}, {"frequency_cm-1": 556, "symmetry": "A′ (⊥ b)", "relative_intensity": 16, "raman_active": true, "kinetic_energy": "P 50%, N 48%"}, {"frequency_cm-1": 566, "symmetry": "A″ (∥ b)", "relative_intensity": 0, "raman_active": true, "kinetic_energy": "N 52%, P 46%"}, {"frequency_cm-1": 602, "symmetry": "A′ (⊥ b)", "relative_intensity": 0, "raman_active": true, "kinetic_energy": "N 70%, P 30%"}, {"frequency_cm-1": 608, "symmetry": "A″ (∥ b)", "relative_intensity": 0, "raman_active": true, "kinetic_energy": "N 56%, P 43%"}, {"frequency_cm-1": 643, "symmetry": "A′ (⊥ b)", "relative_intensity": 6, "raman_active": true, "kinetic_energy": "P 51%, N 48%"}, {"frequency_cm-1": 644, "symmetry": "A″ (∥ b)", "relative_intensity": 0, "raman_active": true, "kinetic_energy": "P 53%, N 46%"}, {"frequency_cm-1": 656, "symmetry": "A′ (⊥ b)", "relative_intensity": 9, "raman_active": true, "kinetic_energy": "N 55%, P 45%"}, {"frequency_cm-1": 660, "symmetry": "A″ (∥ b)", "relative_intensity": 3, "raman_active": true, "kinetic_energy": "N 58%, P 42%"}, {"frequency_cm-1": 668, "symmetry": "A′ (⊥ b)", "relative_intensity": 10, "raman_active": true, "kinetic_energy": "N 81%, P 17%"}, {"frequency_cm-1": 695, "symmetry": "A″ (∥ b)", "relative_intensity": 1, "raman_active": true, "kinetic_energy": "N 83%, P 16%"}, {"frequency_cm-1": 750, "symmetry": "A″ (∥ b)", "relative_intensity": 13, "raman_active": true, "kinetic_energy": "P 56%, N 43%", "motion": "stretches P–N"}, {"frequency_cm-1": 755, "symmetry": "A′ (⊥ b)", "relative_intensity": 48, "raman_active": true, "kinetic_energy": "P 63%, N 37%", "motion": "stretches P–N"}, {"frequency_cm-1": 777, "symmetry": "A′ (⊥ b)", "relative_intensity": 50, "raman_active": true, "kinetic_energy": "P 68%, N 32%", "motion": "stretches P–N"}, {"frequency_cm-1": 793, "symmetry": "A′ (⊥ b)", "relative_intensity": 4, "raman_active": true, "kinetic_energy": "P 72%, N 28%", "motion": "stretches P–N"}, {"frequency_cm-1": 822, "symmetry": "A′ (⊥ b)", "relative_intensity": 22, "raman_active": true, "kinetic_energy": "P 61%, N 39%", "motion": "stretches P–N"}, {"frequency_cm-1": 828, "symmetry": "A″ (∥ b)", "relative_intensity": 41, "raman_active": true, "kinetic_energy": "P 58%, N 42%", "motion": "stretches P–N"}, {"frequency_cm-1": 926, "symmetry": "A″ (∥ b)", "relative_intensity": 4, "raman_active": true, "kinetic_energy": "N 82%, P 18%", "motion": "stretches P–N"}, {"frequency_cm-1": 949, "symmetry": "A′ (⊥ b)", "relative_intensity": 75, "raman_active": true, "kinetic_energy": "N 86%", "motion": "stretches P–N"}, {"frequency_cm-1": 985, "symmetry": "A′ (⊥ b)", "relative_intensity": 100, "raman_active": true, "kinetic_energy": "N 85%, P 15%", "motion": "stretches P–N"}, {"frequency_cm-1": 989, "symmetry": "A″ (∥ b)", "relative_intensity": 49, "raman_active": true, "kinetic_energy": "N 86%", "motion": "stretches P–N"}, {"frequency_cm-1": 1020, "symmetry": "A′ (⊥ b)", "relative_intensity": 34, "raman_active": true, "kinetic_energy": "N 85%, P 15%", "motion": "stretches P–N"}, {"frequency_cm-1": 1042, "symmetry": "A″ (∥ b)", "relative_intensity": 0, "raman_active": true, "kinetic_energy": "N 85%", "motion": "stretches P–N"}, {"frequency_cm-1": 1080, "symmetry": "A″ (∥ b)", "relative_intensity": 63, "raman_active": true, "kinetic_energy": "N 83%, P 17%", "motion": "stretches P–N"}, {"frequency_cm-1": 1136, "symmetry": "A′ (⊥ b)", "relative_intensity": 17, "raman_active": true, "kinetic_energy": "N 86%", "motion": "stretches P–N"}, {"frequency_cm-1": 1156, "symmetry": "A″ (∥ b)", "relative_intensity": 1, "raman_active": true, "kinetic_energy": "N 85%", "motion": "stretches P–N"}, {"frequency_cm-1": 1180, "symmetry": "A″ (∥ b)", "relative_intensity": 24, "raman_active": true, "kinetic_energy": "N 86%", "motion": "stretches P–N"}, {"frequency_cm-1": 1200, "symmetry": "A′ (⊥ b)", "relative_intensity": 26, "raman_active": true, "kinetic_energy": "N 87%", "motion": "stretches P–N"}, {"frequency_cm-1": 1259, "symmetry": "A″ (∥ b)", "relative_intensity": 5, "raman_active": true, "kinetic_energy": "N 87%", "motion": "stretches P–N"}]}, "structure": {"cell": {"a": 8.761, "b": 11.807, "c": 7.432, "beta": 126.12}, "sites": [["In", "2a", 0, 0, 0], ["In", "2a", 0.2302, 0, 0.534], ["In", "4b", 0.2799, 0.3238, 0.2581], ["P", "4b", 0.0848, 0.3749, 0.4992], ["P", "4b", 0.3357, 0.1283, -0.0034], ["P", "4b", 0.4539, 0.2558, 0.7496], ["N", "2a", 0.2679, 0, 0.9666], ["N", "2a", 0.5191, 0, 0.5138], ["N", "4b", 0.0229, 0.337, 0.249], ["N", "4b", 0.1683, 0.211, 0.9675], ["N", "4b", 0.3134, 0.3643, 0.6621], ["N", "4b", 0.379, 0.1533, 0.8181], ["N", "4b", 0.4609, 0.2173, 0.5388], ["S", "2a", 0.7154, 0, 0.0677]], "relaxed_in": "r²SCAN", "starting_structure": "a guess, made by putting other elements into another crystal's structure, and relaxing or resizing it with learned potentials"}, "ground_state": {"method": "r²SCAN", "program": "dft", "energy_above_hull_meV_per_atom": 80, "magnetic_order": "none"}, "notes_on_the_results": {"notes": ["The Born charges, as means over directions and each element's atoms, are 2.75 for In, 4.14 for P, −2.87 for N and −1.46 for S. A line's dipole needn't follow from the mean Born charges, since their principal values run from 1.55 to 3.56 for In, from −4.25 to −1.64 for N and from −2.16 to −0.73 for S.", "The remaining notes are on the crystal's structure and ground state.", "At its size, the gap in r²SCAN is typically 20 to 40% too narrow, by our tests, and can be under half the real one."]}, "run_times": {"this_property": ["r²SCAN DFPT Γ-point phonons, permittivity and Born charges with their ground state (23 atoms, 72 k-points, further k-points of its own for the field's response): 84 s on 16 vCPUs (AMD EPYC)."]}}